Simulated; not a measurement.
{"material": "I4/mmm MoSi₂(101) on R-3 MgPSe₃(0001)", "family": "metals on semiconductors and insulators", "design": {"substrate": "MgPSe3", "film": "MoSi2", "fit": 1}, "method": "One abrupt interface between two stoichiometric slabs in vacuum, at 0 K, with the film strained to the substrate. Indices are on the axes of each space group's standard setting. Each crystal was relaxed beforehand in r²SCAN+rVV10 in VASP. The learned potential PET-MAD ranked its faces and endings, and with D3 chose the arrangement, and but for magnetic metals and some other magnets set the film's thinning and inner displacements and each slab's far face, which DFT holds as they are. r²SCAN+rVV10 in our DFT code (PAW, 480 eV, dipole correction) relaxed up to 6 Å on each side of the interface, and the same atoms of each slab alone, for up to three pairs of endings. The values are those of the pair with the highest work of separation less the cost of its two cuts, which is the potential's less what the bare slabs gain in DFT. Band edges are those of the unstrained bulk crystals in HSE06, plus any spin–orbit shift from r²SCAN in VASP, lined up by the atoms' potentials in each slab's middle, and followed to the interface along any field there.", "check_against_measurements": {"summary": "The barriers were compared with published measurements on 249 pairs, whatever face was measured and with a pair's two barriers related by its measured gap, and were 0.45 eV off for electrons and 0.53 for holes (root mean square), with the largest misses on wide gaps. Their differences between two substrates under one metal beat predicting none, though for electrons only narrowly without the gaps of over 5 eV, but those between two metals on one substrate didn't: they were 0.44 eV off against 0.38, though 70% of those measured at 0.2 eV or more had the right sign. The works were compared with those of 62 pairs, mostly from liquid drops on ceramics or glass and then raised by 28% (the median by which the solid metals' calculated surface energies exceed their liquids' measured surface tensions), and were 0.76 J/m² too high on average, most of all on nitrides, SiC and diamond, and their differences were worse than predicting none (1.04 against 0.54 J/m²). The dipole is unchecked. Where two metals' barriers were calculated to differ by 0.65 eV or more, the measured difference was typically a third of that, so a ranking of metals is the calculation's, and may not hold in real contacts. The 25 electron barriers that were calculated at 0.6 eV or less, with 1.5 eV or more for holes, were 0.5 eV too low on average. About a fifth of the library was added after this comparison: most of its magnets, ordered alloys and semimetals, every crystal of over 24 atoms, and those with Pr, Nd or a noble gas. Eleven electron barriers with those metals, seven of them Cr's, were then 0.77 eV off, or 0.43 without Cr on BN, which was 2.2 eV too low. Three more were stopped unfinished.", "properties": {"electron barrier": {"bar": "missed, with an error in a change of substrate of 0.63 eV, against a bar of 0.40 and 1.31 for predicting no change", "least_change_taken_as_resolved": "0.65 eV"}, "hole barrier": {"bar": "missed, with an error in a change of substrate of 0.80 eV, against a bar of 0.40 and 1.71 for predicting no change", "least_change_taken_as_resolved": "0.8 eV"}}, "failed": {"a barrier's change between two metals on one substrate": "an error of 0.44 eV, against a bar of 0.40 and 0.38 for predicting no change", "work of separation": "an error in a change of 1.04 J/m², against a bar of 0.45 and 0.54 for predicting no change"}}, "known_limit": "Against measurements of liquid metals on crystals with a gap, this method's works of separation did worse than predicting no change. They are those of ideal, clean faces, and can be many times the measured ones, above all on diamond, SiC and nitrides. Our DFT code often warns that a k-mesh, which is shifted off Γ, lacks the crystal's symmetry. For 107 bulk crystals with that warning, the HSE06 gaps were within 0.1 eV of VASP's. Its effect on the slabs is untested.", "warnings": ["Nothing tests how far the two crystals would react in time, or whether this interface could be grown. Other faces, endings or oxygen contents can give very different values."], "caution": "Some of these results are doubtful; see the notes after them.", "substrate": {"formula": "MgPSe3", "space_group": "R-3", "lattice_lengths_A": [6.392, 6.392, 20.19], "face": "(0001)", "cells_in_the_ending": 1, "outer_planes_before_relaxing": "Se₃, P at 0.6 Å, Mg₂ at 1.7 Å, P at 2.8 Å", "on_the_relaxed_bare_face": "each element's outermost atom lies at a depth of 0.0 Å for Se, 0.6 Å for P and 1.7 Å for Mg", "hse06_gap_eV": 3.0, "r2scan_rvv10_gap_without_spin_orbit_coupling_eV": 2.45, "spin_orbit_coupling_included": true, "bare_ionisation_energy_eV": 6.61, "bare_electron_affinity_eV": 3.61}, "film": {"formula": "MoSi2", "space_group": "I4/mmm", "lattice_lengths_A": [3.198, 3.198, 7.817], "face": "(101)", "cells_in_the_ending": 1, "outer_planes_before_relaxing": "Si, Mo at 1.0 Å, Si at 2.0 Å, Si at 3.0 Å", "on_the_relaxed_bare_face": "each element's outermost atom lies at a depth of 0.0 Å for Si and 0.9 Å for Mo", "note": "The lattice lengths are the unstrained crystal's, and the bare levels the strained film's.", "bare_work_function_eV": 5.12}, "fit": "8 cells of MoSi₂(101) on 3 of MgPSe₃(0001), with [010] along [1-210], in 106.1 Å² and 186 atoms; the film is strained by −0.1% and −1.7% in the plane and +0.4% along its normal", "values": {"electron_barrier_eV": 1.04, "hole_barrier_eV": 1.96, "work_of_separation_J_per_m2": 0.44, "shortest_distance_across_A": 2.36, "interface_dipole_eV": 0.47}, "standard_errors": {}, "definitions": {"electron_barrier_eV": "The substrate's conduction edge less the Fermi level.", "hole_barrier_eV": "The Fermi level less the substrate's valence edge.", "work_of_separation_J_per_m2": "The energy to part the interface into two relaxed slabs, with the film still strained.", "shortest_distance_across_A": "The shortest distance between an atom of the substrate and one of the film.", "interface_dipole_eV": "How far joining raises the film's levels against the substrate's, from where a common vacuum level puts them."}, "search": ["the learned potential PET-MAD, with D3's dispersion, relaxed 32 placings, and has a work of separation of 0.69 J/m² for this one", "MgPSe₃ ends, before relaxing and in one cell of its face, in Se₃, P at 0.6 Å, Mg₂ at 1.7 Å, P at 2.8 Å", "MoSi₂ ends, before relaxing and in one cell of its face, in Si, Mo at 1.0 Å, Si at 2.0 Å, Si at 3.0 Å"], "other_endings": [], "bonding": "shortest distance across 2.36 Å (Si–Se, the film's atom first); contacts within 1.17 times their covalent radii and 0.7 Å of both atoms' shortest: Si–Se 4.7 per nm² at 2.36–2.67 Å, Si–P 0.9 per nm² at 2.37 Å, Mo–Se 2.8 per nm² at 2.62–2.98 Å", "structure": {"cell_A": [[6.392, 0.0, 0.0], [-3.196, 16.606, 0.0], [0.0, 0.0, 43.2]], "symbols": "Se Se Se P Mg Mg P Se Se Se Se Se Se P Mg Mg P Se Se Se Se Se Se P Mg Mg P Se Se Se Se Se Se P Mg Mg P Se Se Se Se Se Se P Mg Mg P Se Se Se Se Se Se P Mg Mg P Se Se Se Se Se Se P Mg Mg P Se Se Se Se Se Se P Mg Mg P Se Se Se Se Se Se P Mg Mg P Se Se Se Si Mo Si Si Mo Si Si Mo Si Si Mo Si Si Mo Si Si Mo Si Si Mo Si Si Mo Si Si Mo Si Si Mo Si Si Mo Si Si Mo Si Si Mo Si Si Mo Si Si Mo Si Si Mo Si Si Mo Si Si Mo Si Si Mo Si Si Mo Si Si Mo Si Si Mo Si Si Mo Si Si Mo Si Si Mo Si Si Mo Si Si Mo Si Si Mo Si Si Mo Si Si Mo Si Si Mo Si Si Mo Si", "substrate_atoms": 90, "positions_from_the_learned_potential_A": [[4.24, 3.67, 6.58], [4.25, 0.02, 6.58], [1.08, 1.84, 6.58], [3.19, 1.84, 7.18], [-0.0, 3.69, 8.29], [6.39, 0.0, 8.3], [3.2, 1.85, 9.4], [2.15, 0.02, 10.0], [2.13, 3.67, 10.0], [5.3, 1.86, 10.0], [1.04, 1.84, 13.29], [4.27, 3.72, 13.29], [1.09, 5.51, 13.29], [0.0, 0.0, 13.89], [3.2, 1.85, 14.98], [0.0, 3.69, 15.03], [3.2, 5.54, 16.11], [2.16, 3.7, 16.71], [5.32, 1.82, 16.71], [2.11, 0.02, 16.71], [1.06, 5.45, 19.72], [1.2, 1.79, 20.07], [4.42, 3.64, 19.95], [0.13, 3.64, 20.61], [3.09, 5.51, 21.36], [3.37, 1.92, 21.69], [0.19, 4.11, 22.75], [5.49, 2.24, 23.46], [4.76, 5.7, 24.58], [2.34, 3.77, 23.23], [1.05, 9.21, 6.58], [1.05, 5.55, 6.58], [4.28, 7.37, 6.58], [-0.0, 7.38, 7.18], [3.19, 9.23, 8.29], [3.19, 5.54, 8.3], [-0.0, 7.38, 9.4], [-1.05, 5.55, 10.0], [-1.06, 9.2, 10.0], [2.11, 7.39, 10.0], [4.23, 7.37, 13.29], [1.07, 9.26, 13.29], [-2.11, 11.05, 13.29], [3.2, 5.54, 13.89], [-0.0, 7.38, 14.98], [3.2, 9.23, 15.03], [-0.0, 11.07, 16.11], [-1.04, 9.23, 16.71], [2.12, 7.35, 16.71], [5.3, 5.56, 16.71], [4.23, 11.16, 20.26], [4.15, 7.44, 19.81], [1.06, 9.45, 19.89], [3.14, 9.27, 20.56], [-0.13, 10.91, 21.96], [0.01, 7.43, 21.18], [3.08, 8.98, 22.75], [1.87, 7.2, 23.14], [1.96, 10.75, 23.57], [-1.19, 8.77, 23.25], [-2.15, 14.75, 6.58], [4.25, 11.09, 6.58], [1.08, 12.91, 6.58], [3.19, 12.92, 7.18], [-0.0, 14.76, 8.29], [-0.0, 11.07, 8.3], [3.2, 12.92, 9.4], [2.15, 11.09, 10.0], [2.13, 14.74, 10.0], [-1.09, 12.93, 10.0], [1.04, 12.91, 13.29], [-2.12, 14.79, 13.29], [1.09, 16.58, 13.29], [0.0, 11.07, 13.89], [3.2, 12.92, 14.98], [0.0, 14.76, 15.03], [3.2, 16.61, 16.11], [2.16, 14.77, 16.71], [-1.07, 12.89, 16.71], [2.11, 11.09, 16.71], [1.26, 16.48, 20.41], [1.16, 12.93, 20.73], [-1.88, 14.71, 20.78], [0.23, 14.79, 21.4], [0.24, 0.24, 22.0], [3.3, 12.79, 22.34], [0.3, 14.95, 23.72], [-1.31, 12.17, 24.37], [2.61, 0.39, 23.91], [2.58, 15.0, 23.71], [3.21, 16.06, 36.62], [3.21, 13.66, 35.71], [1.62, 15.4, 34.8], [1.61, 13.03, 33.82], [3.21, 14.8, 32.8], [1.61, 16.57, 31.82], [1.62, 14.22, 30.84], [3.22, 15.99, 29.86], [3.22, 13.61, 28.85], [1.6, 15.41, 27.88], [-1.57, 13.02, 26.91], [3.16, 14.73, 26.09], [4.81, 3.6, 36.62], [4.81, 1.21, 35.71], [3.21, 2.95, 34.8], [3.21, 0.57, 33.82], [4.81, 2.34, 32.8], [3.21, 4.12, 31.82], [3.21, 1.76, 30.84], [4.81, 3.52, 29.88], [4.79, 1.16, 28.82], [3.22, 2.96, 27.84], [0.02, 0.55, 26.99], [4.91, 2.32, 26.02], [1.61, 11.9, 36.62], [1.62, 9.51, 35.71], [0.02, 11.25, 34.8], [0.02, 8.88, 33.82], [1.61, 10.64, 32.8], [0.02, 12.42, 31.82], [0.02, 10.07, 30.85], [1.62, 11.84, 29.88], [1.62, 9.47, 28.86], [-0.01, 11.24, 27.88], [3.21, 8.85, 27.01], [1.63, 10.56, 26.08], [0.02, 16.06, 36.62], [0.02, 13.66, 35.71], [-1.58, 15.4, 34.8], [-1.58, 13.03, 33.82], [0.02, 14.8, 32.8], [-1.58, 16.57, 31.82], [-1.58, 14.22, 30.84], [0.02, 16.0, 29.84], [0.02, 13.61, 28.85], [-1.56, 15.4, 27.85], [1.63, 12.98, 27.01], [0.07, 14.65, 26.07], [1.61, 3.6, 36.62], [1.62, 1.21, 35.71], [0.02, 2.95, 34.8], [0.02, 0.57, 33.82], [1.61, 2.34, 32.8], [0.02, 4.12, 31.82], [0.02, 1.75, 30.84], [1.62, 3.53, 29.87], [1.63, 1.16, 28.82], [-0.0, 2.96, 27.92], [3.19, 0.57, 26.81], [1.51, 2.35, 26.12], [0.02, 7.75, 36.62], [0.02, 5.36, 35.71], [4.81, 7.1, 34.8], [4.81, 4.73, 33.82], [0.02, 6.49, 32.8], [-1.58, 8.27, 31.82], [4.81, 5.91, 30.85], [0.01, 7.69, 29.88], [0.01, 5.31, 28.86], [4.82, 7.09, 27.87], [1.61, 4.73, 26.98], [0.08, 6.47, 26.02], [-1.58, 11.9, 36.62], [-1.58, 9.51, 35.71], [3.21, 11.25, 34.8], [3.21, 8.88, 33.82], [-1.58, 10.64, 32.8], [3.21, 12.42, 31.82], [3.21, 10.07, 30.84], [-1.58, 11.85, 29.86], [-1.58, 9.45, 28.86], [3.25, 11.24, 27.88], [0.03, 8.85, 27.0], [-1.58, 10.5, 26.0], [3.21, 7.75, 36.62], [3.21, 5.36, 35.71], [1.62, 7.1, 34.8], [1.61, 4.73, 33.82], [3.21, 6.49, 32.8], [1.61, 8.27, 31.82], [1.62, 5.91, 30.85], [3.22, 7.69, 29.88], [3.22, 5.3, 28.86], [1.62, 7.1, 27.96], [4.81, 4.69, 26.99], [3.15, 6.5, 26.05]], "relaxed_positions_A": [[4.24, 3.67, 6.58], [4.25, 0.02, 6.58], [1.08, 1.84, 6.58], [3.19, 1.84, 7.18], [-0.0, 3.69, 8.29], [6.39, 0.0, 8.3], [3.2, 1.85, 9.4], [2.15, 0.02, 10.0], [2.13, 3.67, 10.0], [5.3, 1.86, 10.0], [1.04, 1.84, 13.29], [4.27, 3.72, 13.29], [1.09, 5.51, 13.29], [0.0, 0.0, 13.89], [3.2, 1.85, 14.98], [0.0, 3.69, 15.03], [3.2, 5.54, 16.11], [2.16, 3.7, 16.71], [5.32, 1.82, 16.71], [2.11, 0.02, 16.71], [1.06, 5.45, 19.63], [1.23, 1.78, 20.0], [4.43, 3.6, 19.89], [0.14, 3.64, 20.53], [3.13, 5.52, 21.25], [3.39, 1.89, 21.72], [0.17, 4.09, 22.68], [5.53, 2.2, 23.41], [4.77, 5.69, 24.64], [2.34, 3.83, 23.14], [1.05, 9.21, 6.58], [1.05, 5.55, 6.58], [4.28, 7.37, 6.58], [-0.0, 7.38, 7.18], [3.19, 9.23, 8.29], [3.19, 5.54, 8.3], [-0.0, 7.38, 9.4], [-1.05, 5.55, 10.0], [-1.06, 9.2, 10.0], [2.11, 7.39, 10.0], [4.23, 7.37, 13.29], [1.07, 9.26, 13.29], [-2.11, 11.05, 13.29], [3.2, 5.54, 13.89], [0.0, 7.38, 14.98], [3.2, 9.23, 15.03], [0.0, 11.07, 16.11], [-1.04, 9.23, 16.71], [2.12, 7.35, 16.71], [5.3, 5.56, 16.71], [4.3, 11.18, 20.18], [4.22, 7.44, 19.68], [1.13, 9.44, 19.78], [3.21, 9.28, 20.44], [-0.06, 10.89, 21.91], [0.06, 7.44, 21.11], [3.15, 9.02, 22.63], [1.98, 7.21, 22.99], [2.03, 10.74, 23.54], [-1.12, 8.74, 23.14], [-2.15, 14.75, 6.58], [4.25, 11.09, 6.58], [1.08, 12.91, 6.58], [3.19, 12.92, 7.18], [-0.0, 14.76, 8.29], [-0.0, 11.07, 8.3], [3.2, 12.92, 9.4], [2.15, 11.09, 10.0], [2.13, 14.74, 10.0], [-1.09, 12.93, 10.0], [1.04, 12.91, 13.29], [-2.12, 14.79, 13.29], [1.09, 16.58, 13.29], [0.0, 11.07, 13.89], [3.2, 12.92, 14.98], [0.0, 14.76, 15.03], [3.2, 16.61, 16.11], [2.16, 14.77, 16.71], [-1.07, 12.89, 16.71], [2.11, 11.09, 16.71], [1.24, 16.51, 20.34], [1.19, 12.96, 20.72], [-1.87, 14.7, 20.74], [0.24, 14.83, 21.42], [0.23, 0.21, 21.94], [3.34, 12.81, 22.36], [0.27, 14.84, 23.8], [-1.26, 12.13, 24.39], [2.61, 0.32, 23.97], [2.59, 15.01, 23.75], [3.19, 16.08, 36.71], [3.19, 13.69, 35.8], [1.59, 15.43, 34.89], [1.59, 13.06, 33.91], [3.19, 14.82, 32.89], [1.59, 16.6, 31.92], [1.59, 14.24, 30.92], [3.19, 16.01, 29.93], [3.19, 13.62, 28.92], [1.58, 15.42, 27.94], [-1.6, 13.0, 26.96], [3.12, 14.66, 26.13], [4.79, 3.63, 36.71], [4.79, 1.23, 35.8], [3.19, 2.98, 34.89], [3.19, 0.6, 33.91], [4.79, 2.37, 32.89], [3.19, 4.14, 31.92], [3.19, 1.77, 30.93], [4.78, 3.53, 29.96], [4.78, 1.17, 28.9], [3.18, 2.95, 27.94], [-0.01, 0.55, 27.03], [4.82, 2.3, 26.14], [1.59, 11.93, 36.71], [1.59, 9.54, 35.8], [-0.01, 11.28, 34.89], [-0.01, 8.91, 33.91], [1.59, 10.67, 32.89], [-0.01, 12.45, 31.92], [-0.0, 10.09, 30.93], [1.59, 11.86, 29.97], [1.6, 9.49, 28.93], [-0.03, 11.24, 27.95], [3.18, 8.84, 27.06], [1.58, 10.56, 26.16], [-0.01, 16.08, 36.71], [-0.01, 13.69, 35.8], [-1.6, 15.43, 34.89], [-1.6, 13.06, 33.91], [-0.01, 14.82, 32.89], [-1.6, 16.6, 31.92], [-1.61, 14.24, 30.92], [-0.01, 16.01, 29.92], [-0.01, 13.62, 28.92], [-1.59, 15.4, 27.91], [1.59, 12.96, 27.09], [0.08, 14.63, 26.15], [1.59, 3.63, 36.71], [1.59, 1.23, 35.8], [-0.01, 2.98, 34.89], [-0.01, 0.6, 33.91], [1.59, 2.37, 32.89], [-0.01, 4.14, 31.92], [-0.0, 1.77, 30.93], [1.6, 3.54, 29.96], [1.6, 1.17, 28.9], [-0.02, 2.96, 27.99], [3.15, 0.55, 26.89], [1.52, 2.39, 26.19], [-0.01, 7.78, 36.71], [-0.01, 5.39, 35.8], [4.79, 7.13, 34.89], [4.79, 4.75, 33.91], [-0.01, 6.52, 32.89], [-1.6, 8.3, 31.92], [4.79, 5.93, 30.93], [-0.02, 7.7, 29.96], [-0.03, 5.31, 28.95], [4.8, 7.08, 27.94], [1.58, 4.7, 27.08], [0.1, 6.46, 26.07], [-1.6, 11.93, 36.71], [-1.6, 9.54, 35.8], [3.19, 11.28, 34.89], [3.19, 8.91, 33.91], [-1.6, 10.67, 32.89], [3.19, 12.45, 31.92], [3.19, 10.09, 30.93], [-1.6, 11.86, 29.93], [-1.6, 9.47, 28.93], [3.22, 11.24, 27.94], [0.02, 8.84, 27.06], [-1.58, 10.48, 26.07], [3.19, 7.78, 36.71], [3.19, 5.39, 35.8], [1.59, 7.13, 34.89], [1.59, 4.75, 33.91], [3.19, 6.52, 32.89], [1.59, 8.3, 31.92], [1.59, 5.93, 30.93], [3.2, 7.7, 29.95], [3.21, 5.31, 28.94], [1.59, 7.09, 28.06], [4.78, 4.68, 27.05], [3.1, 6.45, 26.13]], "largest_force_eV_per_A": 0.048}, "notes_on_the_results": {"warnings": ["The joined cell has rearranged, moving an atom of Se in MgPSe₃ by 1.3 Å, and another search could end elsewhere.", "The crystals have begun to react or mix, and the values include that. These atoms have lost at least half of their shortest bonds to their own crystal, and are bonded to the other: 2 Se of MgPSe₃ (from P to Si)."]}, "run_times": ["structure search with the learned potential PET-MAD and D3 (186 atoms): 237 s on 16 vCPUs (Intel Xeon).", "r²SCAN+rVV10 potentials and edges of a bulk crystal in our DFT code (10 atoms): 7 s on 16 vCPUs (AMD EPYC).", "HSE06 band edges of a bulk crystal in our DFT code (10 atoms): 19 s on 16 vCPUs (Intel Xeon).", "r²SCAN+rVV10 relaxation of a slab in our DFT code, 3 runs (90 to 186 atoms): 100 to 1,206 s each on 16 vCPUs (AMD EPYC).", "r²SCAN+rVV10 single point of a slab in our DFT code, 3 runs (90 to 186 atoms): 92 to 517 s each on 16 vCPUs (AMD EPYC)."]}